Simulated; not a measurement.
{"property": "local vibrational modes of a defect", "host": "α-quartz SiO₂", "formula": "SiO2", "defect": "C on a site of Si paired with an interstitial Li", "symbol": "C_Si–Li_i", "charge": "0", "space_group_of_the_host": "P3_221", "series": ["Local modes of C on a site of Si paired with another defect, in α-quartz SiO₂", "Local modes of C_Si–Li_i in α-quartz SiO₂, by charge", "Local modes of C_Si–Li_i(0) across hosts"], "method": "Every value is calculated by DFT, and not measured, in the plane-wave PAW program VASP 6.6.1, and is in the meta-GGA r²SCAN unless it's under another method's name. The cell has 72 sites, on the lattice of r²SCAN in our DFT code, with one mean-value k-point, a cutoff of 500 eV and the PAW files C_GW_new, Li_sv_GW, O_GW_new and Si. Each run began with a rough one in PBEsol. The form and spin that it starts from were the lowest at this charge in HSE06, in a search of many sites, shapes and spins in our DFT code, on an earlier build, in which this charge is stable for some Fermi levels. That leaves out states whose carrier spreads into the host's bands. Such a search misses a lower form in about 4% of cases. r²SCAN relaxed that start, and moved the light atom (C#1) by ±0.02 Å along three axes. The other force constants began as the perfect supercell's in r²SCAN, with guessed springs for new bonds. Those that a local mode needs were then calculated, by further moves along it, until at least 95% of it lay along calculated moves. That analysis is by our own code. To compare methods, the screened hybrid HSE06 and the GGAs PBEsol and RPBE were each set to relax the defect in that cell, and to move it there along the highest of those modes, up to three (only the highest of a degenerate set), allowing for a small change in their shape. As a check, r²SCAN did the same in a larger cell, of 144 sites. All keep that one lattice. Each method's own would change its values. There is no dispersion term, spin–orbit coupling, temperature or zero-point expansion of the lattice.", "lab_check": "For modes of heavier atoms, r²SCAN passed a check against 45 measured lines in semiconductors, with none in an oxide. It found no mode for one. Its harmonic values of the rest were 2.0% off on average and 9% at worst, and its changes between defects in one host were 8% off, with the right sign in 269 of the 270 that were over 3%. HSE06 was about 2% off, and PBEsol and RPBE 3 to 4% too low. Over both H and heavier atoms, 45 isotope shifts were 4.6% off. Most of the measured lines were read in abstracts, reviews and tables, and no mode in a gap of the host's bands was among them.", "known_error": "In 95 defects in oxides, nitrides and other crystals with wide gaps, a cell of about twice this size changed local modes by 0.5% on average and 2.6% at most, but for one that relaxed otherwise. A 2×2×2 k-mesh changed those of about 120 defects by 0.2% on average and 3% at most. Harder PAW files at 950 eV changed 115 defects' modes by 0.5% on average and 7% at most. Moving every atom changed three defects' by at most 0.2%. A mode near a band's edge can count as local in one cell and not in another, and one can be missed if it's weakly localised, above all in a gap, or if it lies mostly on a displaced neighbour. Under 1,000 cm⁻¹ HSE06's values, which come from its forces, are now and then rough. ", "definitions": "A local mode here lies outside the perfect crystal's phonon bands (over 1% above their top, or in a gap and 2.5% clear of them), and has at least 30% of its kinetic energy on the light atoms and their neighbours. The defect's other atoms may have modes of their own, which are given apart, and only where they were calculated and lie over 2% above the bands. The point group is that of the atoms within about 3 Å of the defect, to 0.05 Å. Modes that it makes degenerate are given as one, at their mean, since the cell's shape and its k-points can split them, and can lower the point group too. Wavenumbers are harmonic unless they're called anharmonic, and are for each element's commonest isotope. Whether a mode shows in infrared absorption or Raman scattering isn't calculated. A light atom's force constants and own wavenumbers are with every other atom held, along its three principal axes, and aren't lines of a spectrum. Its quartiles are those of the wavenumbers among which its kinetic energy along that axis is shared once all atoms move. Inside the host's bands these are rough, since they rest mostly on the perfect crystal's force constants, and are no sharp lines. A small v is a vacancy.", "structure_in_r²SCAN": {"shape": "One Li lies between the sites, with 4 O at 1.73 to 2.30 Å. One C lies between the sites, with 3 O at 1.33 to 1.41 Å. A 4-fold site of Si is empty, 2.08 Å from the Li and 1.05 Å from the C. Those two atoms are 2.88 Å apart.", "point_group": "C1", "atoms_Å": {"C#1": "0.000 0.000 0.000", "O#2": "0.852 0.742 0.707", "O#3": "-0.142 0.324 -1.312", "O#4": "0.192 -1.384 0.211", "Li#5": "1.921 -2.091 -0.473", "Si#6": "-0.655 -2.224 1.366", "Si#7": "1.833 1.897 1.253"}, "largest_force_left_eV/Å": 0.006}, "electrons_in_r²SCAN": {"net_spin_μB": 1, "moments_in_the_atoms'_spheres_μB": {"C#1": 0.46, "O#2": 0.08, "O#3": 0.08, "O#4": 0.06}, "least_gap_within_one_spin_at_the_k_point_eV": 4.0, "energies_of_other_net_spins_above_it_unrelaxed_eV": {"3 μB": 6.52}}, "top_of_the_host's_phonon_bands_in_r²SCAN": "1226 cm⁻¹, from the force constants of a perfect cell of 144 sites. Those lack the long-range field of the longest longitudinal optical waves, which may lie higher, or in a gap. Without that field a gap among the optical bands can also close, and a mode in it then isn't listed.", "local_modes": [{"r²SCAN_wavenumber_cm⁻¹": 1341, "degeneracy": 1, "lies": "9% above the host's phonon bands", "motion": "It mainly stretches O#2–C#1.", "shares_of_its_kinetic_energy": {"O#2": 0.46, "C#1": 0.38}, "moves_for_a_longest_of_1": {"C#1": "-0.64 -0.44 -0.63", "O#2": "0.60 0.59 0.44", "O#3": "0.00 0.01 0.07", "O#4": "0.00 -0.08 0.07", "Si#6": "0.02 0.02 -0.05", "Si#7": "-0.06 -0.07 -0.04"}, "changes_of_bonds_with_those_moves": {"C#1–O#2": 1.93, "C#1–O#3": -0.64, "C#1–O#4": -0.16}, "direction_of_C#1's_move": "51° from the c axis", "isotopes_in_r²SCAN": [{"change": "¹³C in place of ¹²C at C#1", "wavenumber_cm⁻¹": 1322, "shift_cm⁻¹": -19.0}, {"change": "¹⁸O in place of ¹⁶O at O#2", "wavenumber_cm⁻¹": 1309, "shift_cm⁻¹": -32.1}], "by_method_cm⁻¹": {"r²SCAN": 1341, "HSE06": 1382, "PBEsol": 1336, "RPBE": 1302, "r²SCAN in the larger cell": 1345}, "methods'_range_as_%_of_their_mean": 6.0}, {"r²SCAN_wavenumber_cm⁻¹": 995, "degeneracy": 1, "lies": "in the gap between the host's phonon bands, from 861 to 1062 cm⁻¹", "motion": "It mainly stretches O#4–C#1.", "shares_of_its_kinetic_energy": {"C#1": 0.46, "O#4": 0.23, "O#3": 0.07, "Si#7": 0.03}, "moves_for_a_longest_of_1": {"C#1": "0.20 0.95 -0.25", "O#2": "0.02 0.05 0.11", "O#3": "-0.29 -0.14 -0.05", "O#4": "-0.04 -0.58 0.19", "Li#5": "0.07 0.04 -0.04", "Si#6": "-0.01 0.06 -0.06", "Si#7": "-0.10 -0.10 -0.07"}, "changes_of_bonds_with_those_moves": {"C#1–O#2": -0.42, "C#1–O#3": -0.41, "C#1–O#4": 1.53}, "direction_of_C#1's_move": "75° from the c axis", "isotopes_in_r²SCAN": [{"change": "¹³C in place of ¹²C at C#1", "wavenumber_cm⁻¹": 977, "shift_cm⁻¹": -18.3}, {"change": "¹⁸O in place of ¹⁶O at O#4", "wavenumber_cm⁻¹": 983, "shift_cm⁻¹": -11.9}], "by_method_cm⁻¹": {"r²SCAN": 995, "HSE06": 1045, "PBEsol": 994, "RPBE": 958, "r²SCAN in the larger cell": 989}, "methods'_range_as_%_of_their_mean": 8.7}, {"r²SCAN_wavenumber_cm⁻¹": 891, "degeneracy": 1, "lies": "in the gap between the host's phonon bands, from 861 to 1062 cm⁻¹, but so near them that the longest longitudinal optical waves, which the cell lacks, may reach it", "shares_of_its_kinetic_energy": {"O#4": 0.39, "Si#6": 0.23, "C#1": 0.13, "Si#7": 0.07, "O#2": 0.06, "O#3": 0.03}, "moves_for_a_longest_of_1": {"C#1": "-0.11 0.58 0.31", "O#2": "0.26 0.22 0.17", "O#3": "0.15 -0.21 0.06", "O#4": "0.55 0.33 -0.77", "Li#5": "-0.01 -0.09 0.03", "Si#6": "-0.32 -0.25 0.40", "Si#7": "-0.20 -0.23 -0.12"}, "changes_of_bonds_with_those_moves": {"C#1–O#4": 0.17}, "isotopes_in_r²SCAN": [{"change": "¹³C in place of ¹²C at C#1", "wavenumber_cm⁻¹": 886, "shift_cm⁻¹": -4.7}], "by_method_cm⁻¹": {"r²SCAN": 891, "HSE06": 898, "PBEsol": 869, "RPBE": 860, "r²SCAN in the larger cell": 889}, "methods'_range_as_%_of_their_mean": 4.3}], "light_atoms_in_r²SCAN": [{"atom": "C#1", "neighbours_Å": {"O#2": 1.332, "O#3": 1.359, "O#4": 1.413}, "principal_axes": [{"axis": "0.54 0.32 0.78", "force_constant_eV/Å²": 50.5, "own_wavenumber_cm⁻¹": 1070, "quartiles_cm⁻¹": [830, 1110, 1340]}, {"axis": "0.25 0.82 -0.51", "force_constant_eV/Å²": 38.2, "own_wavenumber_cm⁻¹": 930, "quartiles_cm⁻¹": [620, 1000, 1110]}, {"axis": "0.80 -0.47 -0.36", "force_constant_eV/Å²": 22.1, "own_wavenumber_cm⁻¹": 708, "quartiles_cm⁻¹": [470, 790, 830]}]}], "bonds_by_method_Å": {"mean from C#1 to O#2 and O#3": {"r²SCAN": 1.346, "HSE06": 1.339, "PBEsol": 1.346, "RPBE": 1.356, "r²SCAN in the larger cell": 1.345}}, "host_crystal": {"primitive_cell_Å": ["4.9192 0.0000 0.0000", "-2.4596 4.2602 0.0000", "0.0000 0.0000 5.4160"], "supercell_matrices": {"72 sites": [[-1, -2, -1], [1, 2, -1], [2, 0, -1]]}}, "run_times": ["r²SCAN relaxation, force constants and local modes, in VASP, in the small cell (73 atoms): 3,551 s on 16 vCPUs (AMD EPYC).", "HSE06 relaxation and displacements, in VASP, in the small cell (73 atoms): 4,360 s on 32 vCPUs (AMD EPYC).", "PBEsol relaxation and displacements, in VASP, in the small cell (73 atoms): 867 s on 16 vCPUs (Intel Xeon).", "RPBE relaxation and displacements, in VASP, in the small cell (73 atoms): 1,378 s on 16 vCPUs (Intel Xeon).", "r²SCAN relaxation and displacements, in VASP, in the main cell (145 atoms): 10,666 s on 32 vCPUs (AMD EPYC).", "r²SCAN single point at another spin, in VASP, in the small cell (73 atoms): 268 s on 16 vCPUs (AMD EPYC)."]}